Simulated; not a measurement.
{"material": "amorphous Si₁₇Ge₁₀Se₇₃", "family": "chalcogenide glasses", "design": {"Ge": 10, "As": 0, "Sb": 0, "Si": 17, "Ga": 0, "chalcogens": {"Se": 100}}, "nominal_atomic_percent": {"Si": 17, "Ge": 10, "Se": 73.0}, "method": "One small cell of this glass, which a learned potential quenched from the melt. r²SCAN-D3 in the DFT code relaxed the atoms without spin, in a cell whose volume the potential had set, and HSE06 was run on the result. A gap lies between a cell's highest filled and lowest empty levels at Γ. The gap without tail states leaves about four orbitals per hundred atoms out of each band. The formation energy is from the elements' crystals, with no correction. The quench is many orders of magnitude faster than any real melt's, and the glass has no hydrogen or pores, so a deposited film may be denser or lighter. This composition may crystallise or unmix when it is really melted. In tests r²SCAN-D3 lowered the potential's resting cells by 20 to 75 meV/atom, so the potential's structures are approximate.", "check_against_measurements": "None of these values has been checked against measurements.", "atoms_in_the_cell": {"Ge": 8, "Se": 57, "Si": 13}, "shows_crystalline_order": false, "formation_energy_ev_per_atom": -0.264, "r2scan_gap_ev": 1.616, "r2scan_gap_without_tail_states_ev": 2.049, "hse06_gap_ev": 2.28, "hse06_gap_without_tail_states_ev": 2.708, "relaxation": {"converged": true, "steps": 18, "energy_change_ev": -1.661, "largest_force_left_ev_per_angstrom": 0.047}, "structure_from_the_learned_potential": {"cubic_cell_side_angstrom": 13.807, "positions_angstrom": {"Ge": [[12.537, 10.133, 12.819], [13.262, 4.585, 10.739], [13.335, 12.203, 10.185], [10.611, 3.466, 8.418], [5.362, 11.484, 11.81], [5.482, 5.191, 10.417], [8.08, 12.57, 10.884], [6.059, 3.06, 4.228]], "Se": [[8.058, 11.169, 5.894], [11.74, 7.45, 3.731], [2.135, 3.431, 0.445], [11.659, 0.175, 2.722], [11.498, 8.675, 11.222], [9.739, 7.689, 12.478], [5.706, 6.777, 8.671], [5.006, 2.991, 9.653], [0.191, 12.246, 5.848], [12.736, 3.181, 7.375], [3.561, 5.846, 11.726], [4.473, 2.27, 11.843], [9.323, 0.698, 11.448], [9.275, 5.228, 7.528], [0.599, 8.456, 6.162], [6.741, 1.022, 3.238], [3.919, 9.826, 10.921], [1.047, 9.658, 13.184], [3.497, 13.753, 4.656], [6.197, 9.738, 6.201], [13.206, 5.47, 7.1], [7.653, 4.935, 11.401], [6.953, 8.344, 9.951], [2.252, 1.04, 7.768], [9.395, 2.577, 1.108], [6.286, 7.721, 3.013], [3.191, 9.822, 3.829], [11.048, 3.694, 10.724], [4.633, 4.287, 2.804], [10.122, 6.914, 8.972], [8.19, 4.039, 4.41], [7.554, 10.984, 12.559], [9.751, 6.926, 2.622], [12.482, 0.298, 8.991], [9.462, 11.81, 9.129], [1.716, 12.911, 10.799], [3.871, 6.533, 5.906], [13.44, 10.115, 9.016], [5.223, 2.855, 6.434], [3.892, 12.188, 13.519], [13.013, 8.326, 1.946], [1.759, 3.368, 5.004], [12.094, 12.334, 12.199], [8.36, 11.352, 3.589], [8.257, 7.561, 4.295], [12.777, 3.828, 2.363], [13.329, 5.612, 12.894], [5.891, 13.092, 10.16], [10.376, 1.091, 4.481], [0.014, 6.325, 9.206], [9.319, 1.539, 7.84], [3.086, 11.144, 7.491], [11.505, 9.939, 1.146], [12.659, 1.78, 13.311], [1.176, 2.939, 10.542], [6.141, 11.427, 2.854], [1.668, 6.511, 3.186]], "Si": [[10.227, 0.14, 9.397], [3.088, 5.1, 4.287], [5.456, 9.596, 4.041], [8.735, 2.15, 3.261], [2.266, 12.994, 6.435], [8.57, 6.893, 10.673], [13.677, 3.685, 0.26], [2.431, 11.137, 12.082], [0.933, 10.514, 7.133], [2.72, 3.732, 12.053], [11.597, 2.093, 1.485], [2.404, 7.922, 4.826], [3.245, 1.867, 5.881]]}}, "structure_relaxed_by_dft": {"cubic_cell_side_angstrom": 13.807, "positions_angstrom": {"Ge": [[12.431, 9.962, 12.811], [13.388, 4.414, 10.841], [13.107, 12.067, 9.96], [10.535, 3.525, 8.269], [5.12, 11.56, 11.647], [5.386, 5.211, 10.673], [7.814, 12.615, 10.526], [6.261, 3.062, 4.313]], "Se": [[8.319, 11.917, 5.105], [11.584, 8.197, 4.143], [2.263, 3.146, 0.666], [11.8, 13.621, 2.74], [11.664, 7.953, 11.817], [9.557, 7.804, 12.871], [5.689, 6.866, 8.995], [5.105, 3.012, 9.822], [0.273, 12.342, 5.733], [12.415, 3.652, 6.826], [3.41, 5.712, 11.955], [4.585, 2.168, 11.964], [9.214, 0.615, 11.162], [8.886, 5.226, 7.98], [0.852, 8.577, 5.96], [6.694, 1.046, 3.167], [3.739, 9.808, 10.843], [0.929, 9.371, 12.764], [3.452, 0.201, 4.579], [6.538, 10.445, 5.803], [12.742, 5.881, 7.455], [7.411, 5.162, 11.939], [6.692, 8.453, 10.441], [2.294, 1.168, 7.735], [9.506, 2.197, 1.177], [6.531, 7.93, 2.942], [3.452, 10.064, 3.756], [11.178, 3.546, 10.566], [4.961, 4.414, 2.88], [9.876, 6.881, 9.313], [8.516, 3.704, 4.597], [7.366, 11.115, 12.318], [9.924, 6.535, 3.766], [12.333, 0.148, 8.747], [9.11, 11.88, 8.669], [1.295, 12.869, 10.942], [4.166, 6.776, 5.841], [13.399, 10.043, 8.739], [5.381, 2.87, 6.499], [3.642, 12.242, 13.375], [12.751, 8.456, 2.188], [1.956, 3.711, 5.132], [11.553, 11.847, 11.733], [8.498, 11.321, 2.87], [7.969, 7.288, 4.729], [12.875, 3.487, 2.448], [13.251, 5.241, 13.073], [5.593, 13.082, 9.881], [10.5, 0.725, 4.498], [0.475, 5.938, 9.225], [9.271, 1.598, 7.589], [3.108, 11.339, 7.512], [11.718, 10.383, 1.2], [12.804, 1.42, 13.381], [1.209, 2.678, 10.864], [6.236, 11.545, 2.183], [2.032, 6.646, 3.07]], "Si": [[10.082, 0.101, 9.093], [3.386, 5.274, 4.286], [5.75, 9.923, 3.723], [8.838, 1.831, 3.312], [2.311, 13.147, 6.359], [8.38, 7.021, 11.06], [0.009, 3.316, 0.371], [2.216, 11.072, 11.976], [1.015, 10.603, 7.008], [2.788, 3.534, 12.279], [11.715, 1.733, 1.538], [2.719, 8.127, 4.693], [3.319, 2.063, 5.919]]}}, "run_times": ["a learned potential's quench at 0.5 K/ps in LAMMPS, 4 melts to a run, 4 runs (400 atoms): 4,267 to 4,339 s each on 4 vCPUs (AMD EPYC).", "a learned potential's quench of 6 small cells in LAMMPS (81 atoms): 196 s on 4 vCPUs (AMD EPYC).", "r²SCAN-D3 relaxation, 6 runs (78 to 81 atoms): 252 to 1,234 s each on 16 vCPUs (AMD EPYC, Intel Xeon).", "r²SCAN-D3 single point, 6 runs (78 to 81 atoms): 9 to 31 s each on 16 vCPUs (AMD EPYC, Intel Xeon).", "HSE06 single point, 6 runs (78 to 81 atoms): 28 to 78 s each on 16 vCPUs (AMD EPYC, Intel Xeon)."]}